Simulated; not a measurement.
{"material": "I-42d AgInTe₂(001) on C2/c Y₂SiO₅(10-1)", "family": "junctions of semiconductors and insulators", "design": {"substrate": "Y2SiO5", "film": "AgInTe2", "fit": 1}, "method": "One abrupt interface between two stoichiometric slabs in vacuum, at 0 K, with the film strained to the substrate. Indices are on the axes of each space group's standard setting. Each crystal was relaxed beforehand in r²SCAN+rVV10 in VASP. The learned potential PET-MAD ranked its faces and endings, and with D3 chose the arrangement, and but for magnetic metals and some other magnets set the film's thinning and inner displacements and each slab's far face, which DFT holds as they are. r²SCAN+rVV10 in our DFT code (PAW, 480 eV, dipole correction) relaxed up to 6 Å on each side of the interface, and the same atoms of each slab alone, for up to three pairs of endings. The values are those of the pair with the highest work of separation less the cost of its two cuts, which is the potential's less what the bare slabs gain in DFT. Band edges are those of the unstrained bulk crystals in HSE06, plus any spin–orbit shift from r²SCAN in VASP, lined up by the atoms' potentials in each slab's middle, and followed to the interface along any field there.", "check_against_measurements": {"summary": "The valence offsets were compared with published measurements on 103 pairs, whatever face was measured, and the conduction offsets on 40, many of them derived from measured gaps. They were 0.91 and 0.93 eV off (root mean square). Half of the valence offsets were within 0.38 eV, but 19 missed by over 1 eV, and the worst by 3.9 eV. Sorted afterwards, those with a face that is said to be made neutral by a partly filled plane, or with a warning of a field, did no better than predicting no change, and those with a gap of over 6 eV were about 1.2 eV off. The work and the dipole are unchecked. About a fifth of the library was added after this comparison: most of its magnets, ordered alloys and semimetals, every crystal of over 24 atoms, and those with Pr, Nd or a noble gas.", "properties": {"valence offset": {"bar": "missed, with a mean error in a change of 0.92 eV, against a bar of 0.35 and 1.76 for predicting no change", "least_change_taken_as_resolved": "0.95 eV"}, "conduction offset": {"bar": "missed, with a mean error in a change of 0.70 eV, against a bar of 0.35 and 1.42 for predicting no change", "least_change_taken_as_resolved": "0.95 eV"}}}, "known_limit": "Our DFT code often warns that a k-mesh, which is shifted off Γ, lacks the crystal's symmetry. For 107 bulk crystals with that warning, the HSE06 gaps were within 0.1 eV of VASP's. Its effect on the slabs is untested.", "warnings": ["Only those faces of Y₂SiO₅ that have small cells were tried, so it may have one of lower energy.", "Nothing tests how far the two crystals would react in time, or whether this interface could be grown. Other faces, endings or oxygen contents can give very different values."], "caution": "Some of these results are doubtful; see the notes after them.", "substrate": {"formula": "Y2SiO5", "space_group": "C2/c", "lattice_lengths_A": [14.412, 6.704, 10.377], "face": "(10-1)", "cells_in_the_ending": 1, "outer_planes_before_relaxing": "O₄, Y₂ at 0.4 Å, Si₂O₂ at 1.0 Å, Y₂O₂ at 1.7 Å", "on_the_relaxed_bare_face": "each element's outermost atom lies at a depth of 0.0 Å for O, 0.7 Å for Y and 0.8 Å for Si", "hse06_gap_eV": 6.56, "r2scan_rvv10_gap_without_spin_orbit_coupling_eV": 5.42, "spin_orbit_coupling_included": true, "bare_ionisation_energy_eV": 8.19, "bare_electron_affinity_eV": 1.63}, "film": {"formula": "AgInTe2", "space_group": "I-42d", "lattice_lengths_A": [6.496, 6.496, 12.691], "face": "(001)", "cells_in_the_ending": 1, "outer_planes_before_relaxing": "Te, AgIn at 1.6 Å (the cut goes through a plane of Te₂, and leaves it partly filled, with Te)", "on_the_relaxed_bare_face": "each element's outermost atom lies at a depth of 0.0 Å for Te, 1.8 Å for Ag and 2.1 Å for In", "note": "The lattice lengths are the unstrained crystal's, and the bare levels the strained film's.", "hse06_gap_eV": 0.8, "r2scan_rvv10_gap_without_spin_orbit_coupling_eV": 0.55, "spin_orbit_coupling_included": true, "bare_ionisation_energy_eV": 5.76, "bare_electron_affinity_eV": 4.97}, "fit": "2 cells of AgInTe₂(001) on 1 of Y₂SiO₅(10-1), with [010] along [010], in 83.7 Å² and 184 atoms; the film is strained by +3.2% and −3.9% in the plane and +0.8% along its normal", "values": {"valence_offset_eV": 2.75, "conduction_offset_eV": -3.01, "work_of_separation_J_per_m2": 0.63, "shortest_distance_across_A": 2.06, "interface_dipole_eV": 0.33, "alignment": "straddling (type I), with the lower conduction edge in AgInTe₂ and the higher valence edge in AgInTe₂"}, "standard_errors": {"work_of_separation_J_per_m2": 0.05, "valence_offset_eV": 0.16, "conduction_offset_eV": 0.16, "interface_dipole_eV": 0.66, "shortest_distance_across_A": 0.05}, "definitions": {"valence_offset_eV": "The film's valence edge less the substrate's.", "conduction_offset_eV": "The film's conduction edge less the substrate's.", "work_of_separation_J_per_m2": "The energy to part the interface into two relaxed slabs, with the film still strained.", "shortest_distance_across_A": "The shortest distance between an atom of the substrate and one of the film.", "interface_dipole_eV": "How far joining raises the film's levels against the substrate's, from where a common vacuum level puts them.", "standard_errors": "Rough allowances for tied endings, a field in a slab, charge in r²SCAN's bands or a semimetal's gap on the k-mesh. They aren't statistical, and leave out the method's own error."}, "search": ["the learned potential PET-MAD, with D3's dispersion, relaxed 32 placings of 2 pairs of endings, and has a work of separation of 0.65 J/m² for this one", "Y₂SiO₅ ends, before relaxing and in one cell of its face, in O₄, Y₂ at 0.4 Å, Si₂O₂ at 1.0 Å, Y₂O₂ at 1.7 Å", "AgInTe₂ ends, before relaxing and in one cell of its face, in Te, AgIn at 1.6 Å (the cut goes through a plane of Te₂, and leaves it partly filled, with Te)"], "other_endings": ["in the same DFT with Y₂SiO₅ ending in O₂, Y₂O₂ at 0.4 Å, Si₂O₂ at 1.2 Å, Y₂O₂ at 1.8 Å, which ranks 0.02 J/m² behind: valence offset +3.07 eV, conduction offset −2.70 eV, dipole +1.66 eV and work of separation 0.73 J/m², with a bare ionisation energy of 7.17 eV for Y₂SiO₅ and Ag–O nearest across (its joined cell's furthest atom, of Ag, moved 2.95 Å; less sure, for a rearranged joined cell)", "another pair of endings ties with the first, in this ranking or in the potential's alone, so its values could have come first"], "bonding": "shortest distance across 2.06 Å (In–O, the film's atom first); contacts within 1.17 times their covalent radii and 0.7 Å of both atoms' shortest: In–O 2.4 per nm² at 2.06–2.31 Å, Ag–O 1.2 per nm² at 2.46 Å, Te–Y 7.2 per nm² at 3.13–3.67 Å", "structure": {"cell_A": [[6.704, 0.0, 0.0], [0.0, 12.488, 0.0], [0.0, 0.0, 56.0]], "symbols": "O O O O Y Y O O Si Si Y Y O O O O O O O O Y Y Si Si O O Y Y O O O O O O O O Y Y O O Si Si Y Y O O O O O O O O Y Y Si Si O O Y Y O O O O O O O O Y Y O O Si Si Y Y O O O O O O O O Y Y Si Si O O Y Y O O O O O O O O Y Y O O Si Si Y Y O O O O O O O O Y Y Si Si O O Y Y O O O O Te Ag In Te Te Ag In Te Te Ag In Te Te Ag In Te Te Ag In Te Te Ag In Te Te Ag In Te Te Ag In Te Te Ag In Te Te Ag In Te Te Ag In Te Te Ag In Te Te Ag In Te Te Ag In Te", "substrate_atoms": 128, "positions_from_the_learned_potential_A": [[1.58, 6.9, 7.03], [1.78, 0.65, 7.03], [0.39, 9.42, 6.87], [2.98, 3.18, 6.89], [1.71, 4.81, 7.59], [1.65, 11.05, 7.59], [3.74, 10.59, 7.82], [6.33, 4.35, 7.82], [0.77, 8.1, 7.73], [2.59, 1.86, 7.74], [5.97, 2.32, 8.54], [4.08, 8.55, 8.54], [1.82, 8.75, 8.86], [1.52, 2.51, 8.86], [3.91, 1.32, 8.58], [6.14, 7.56, 8.56], [6.33, 0.09, 9.22], [3.73, 6.33, 9.22], [1.38, 5.3, 9.8], [1.97, 11.54, 9.8], [4.23, 11.78, 9.63], [5.83, 5.54, 9.63], [2.75, 5.92, 10.46], [0.6, 12.17, 10.46], [5.97, 3.35, 10.42], [4.09, 9.59, 10.42], [1.71, 9.34, 10.99], [1.65, 3.1, 10.99], [3.37, 4.61, 11.2], [6.68, 10.86, 11.19], [2.44, 7.16, 11.43], [0.92, 0.92, 11.43], [4.31, 12.09, 11.95], [5.74, 5.85, 11.95], [3.34, 2.12, 12.24], [0.01, 8.36, 12.24], [4.99, 9.9, 12.43], [5.06, 3.65, 12.43], [0.65, 3.32, 12.91], [2.7, 9.57, 12.91], [3.96, 0.81, 12.98], [6.09, 7.05, 12.98], [2.5, 7.41, 13.65], [0.85, 1.17, 13.65], [5.29, 1.43, 13.72], [4.77, 7.67, 13.72], [0.44, 6.56, 14.12], [2.91, 0.32, 14.12], [2.91, 5.28, 14.32], [0.44, 11.52, 14.32], [4.77, 10.41, 14.73], [5.29, 4.16, 14.73], [0.85, 4.43, 14.8], [2.5, 10.67, 14.8], [6.09, 11.03, 15.47], [3.96, 4.79, 15.47], [2.7, 8.52, 15.54], [0.65, 2.27, 15.54], [5.06, 1.94, 16.02], [4.99, 8.19, 16.02], [0.01, 9.72, 16.21], [3.34, 3.47, 16.21], [5.72, 12.25, 16.46], [4.33, 6.0, 16.46], [0.98, 4.72, 17.05], [2.37, 10.96, 17.05], [6.7, 7.25, 17.3], [3.36, 1.0, 17.3], [1.64, 2.53, 17.49], [1.71, 8.78, 17.49], [4.0, 8.45, 17.97], [6.06, 2.2, 17.97], [0.61, 5.93, 18.04], [2.74, 12.18, 18.04], [5.86, 0.05, 18.72], [4.2, 6.29, 18.72], [1.94, 6.56, 18.79], [1.41, 0.31, 18.79], [3.79, 11.69, 19.19], [6.27, 5.44, 19.19], [6.27, 10.4, 19.39], [3.79, 4.16, 19.39], [1.41, 3.05, 19.79], [1.94, 9.29, 19.79], [4.2, 9.55, 19.87], [5.86, 3.31, 19.87], [2.74, 3.67, 20.54], [0.61, 9.91, 20.54], [6.06, 1.16, 20.61], [4.0, 7.4, 20.61], [1.71, 7.07, 21.09], [1.64, 0.82, 21.09], [3.38, 2.33, 21.2], [6.7, 8.59, 21.26], [2.44, 4.87, 21.57], [0.97, 11.13, 21.52], [4.36, 9.85, 22.13], [5.65, 3.63, 22.15], [3.29, 12.35, 22.39], [6.69, 6.12, 22.13], [5.05, 7.68, 22.57], [5.0, 1.43, 22.57], [0.6, 1.05, 23.0], [2.68, 7.14, 23.23], [3.9, 11.03, 23.13], [6.25, 4.84, 23.03], [2.82, 4.94, 23.74], [0.79, 11.37, 23.74], [5.18, 11.71, 23.93], [5.03, 5.58, 23.89], [0.72, 4.31, 24.02], [2.81, 10.45, 24.19], [3.1, 2.63, 24.02], [0.31, 9.24, 24.2], [4.7, 8.17, 24.88], [5.44, 1.99, 24.89], [1.01, 2.05, 24.85], [2.36, 8.35, 25.03], [6.06, 8.87, 25.47], [4.03, 2.63, 25.39], [3.05, 6.74, 26.47], [0.61, 0.06, 25.62], [5.27, 12.28, 26.14], [5.1, 6.07, 26.1], [0.18, 7.6, 26.11], [3.43, 1.48, 26.37], [5.73, 10.14, 26.39], [3.93, 4.16, 25.86], [2.85, 9.95, 49.13], [2.38, 11.75, 47.25], [4.27, 3.12, 46.96], [6.47, 10.66, 45.82], [3.0, 1.15, 45.43], [1.23, 9.13, 44.02], [4.83, 12.05, 44.0], [3.11, 10.48, 42.42], [6.46, 1.17, 42.42], [4.79, 2.71, 40.81], [1.43, 12.07, 40.82], [3.12, 1.14, 39.22], [6.44, 10.52, 39.22], [4.78, 12.08, 37.62], [1.43, 2.71, 37.62], [6.46, 1.12, 36.02], [3.11, 10.53, 36.02], [1.44, 12.07, 34.42], [4.78, 2.7, 34.43], [6.47, 10.51, 32.83], [3.09, 1.15, 32.82], [1.06, 2.36, 31.02], [4.52, 11.81, 31.29], [3.51, 9.64, 29.79], [6.1, 0.51, 29.34], [5.13, 3.1, 29.1], [2.6, 1.39, 28.5], [2.5, 10.79, 27.5], [2.85, 3.7, 49.13], [2.38, 5.51, 47.25], [4.27, 9.37, 46.96], [6.47, 4.42, 45.82], [3.0, 7.39, 45.43], [1.23, 2.89, 44.02], [4.83, 5.81, 44.0], [3.11, 4.24, 42.42], [6.46, 7.41, 42.42], [4.79, 8.95, 40.81], [1.43, 5.83, 40.82], [3.12, 7.39, 39.22], [6.44, 4.27, 39.22], [4.78, 5.83, 37.62], [1.43, 8.95, 37.62], [6.46, 7.36, 36.02], [3.11, 4.29, 36.02], [1.44, 5.83, 34.42], [4.78, 8.95, 34.43], [6.47, 4.26, 32.83], [3.09, 7.39, 32.82], [1.2, 8.92, 31.15], [5.01, 6.07, 31.29], [3.07, 4.52, 30.07], [6.44, 7.44, 29.25], [6.66, 10.23, 28.64], [1.88, 6.02, 28.01], [0.35, 3.85, 27.31]], "relaxed_positions_A": [[1.58, 6.9, 7.03], [1.78, 0.65, 7.03], [0.39, 9.42, 6.87], [2.98, 3.18, 6.89], [1.71, 4.81, 7.59], [1.65, 11.05, 7.59], [3.74, 10.59, 7.82], [6.33, 4.35, 7.82], [0.77, 8.1, 7.73], [2.59, 1.86, 7.74], [5.97, 2.32, 8.54], [4.08, 8.55, 8.54], [1.82, 8.75, 8.86], [1.52, 2.51, 8.86], [3.91, 1.32, 8.58], [6.14, 7.56, 8.56], [6.33, 0.09, 9.22], [3.73, 6.33, 9.22], [1.38, 5.3, 9.8], [1.97, 11.54, 9.8], [4.23, 11.78, 9.63], [5.83, 5.54, 9.63], [2.75, 5.92, 10.46], [0.6, 12.17, 10.46], [5.97, 3.35, 10.42], [4.09, 9.59, 10.42], [1.71, 9.34, 10.99], [1.65, 3.1, 10.99], [3.37, 4.61, 11.2], [6.68, 10.86, 11.19], [2.44, 7.16, 11.43], [0.92, 0.92, 11.43], [4.31, 12.09, 11.95], [5.74, 5.85, 11.95], [3.34, 2.12, 12.24], [0.01, 8.36, 12.24], [4.99, 9.9, 12.43], [5.06, 3.65, 12.43], [0.65, 3.32, 12.91], [2.7, 9.57, 12.91], [3.96, 0.81, 12.98], [6.09, 7.05, 12.98], [2.5, 7.41, 13.65], [0.85, 1.17, 13.65], [5.29, 1.43, 13.72], [4.77, 7.67, 13.72], [0.44, 6.56, 14.12], [2.91, 0.32, 14.12], [2.91, 5.28, 14.32], [0.44, 11.52, 14.32], [4.77, 10.41, 14.73], [5.29, 4.16, 14.73], [0.85, 4.43, 14.8], [2.5, 10.67, 14.8], [6.09, 11.03, 15.47], [3.96, 4.79, 15.47], [2.7, 8.52, 15.54], [0.65, 2.27, 15.54], [5.06, 1.94, 16.02], [4.99, 8.19, 16.02], [0.01, 9.72, 16.21], [3.34, 3.47, 16.21], [5.72, 12.25, 16.46], [4.33, 6.0, 16.46], [0.98, 4.72, 17.05], [2.37, 10.96, 17.05], [6.7, 7.25, 17.3], [3.36, 1.0, 17.3], [1.64, 2.53, 17.49], [1.71, 8.78, 17.49], [4.0, 8.45, 17.97], [6.06, 2.2, 17.97], [0.61, 5.93, 18.04], [2.74, 12.18, 18.04], [5.86, 0.05, 18.72], [4.2, 6.29, 18.72], [1.94, 6.56, 18.79], [1.41, 0.31, 18.79], [3.79, 11.69, 19.19], [6.27, 5.44, 19.19], [6.27, 10.4, 19.39], [3.79, 4.16, 19.39], [1.41, 3.05, 19.79], [1.94, 9.29, 19.79], [4.2, 9.55, 19.87], [5.86, 3.31, 19.87], [2.74, 3.67, 20.54], [0.61, 9.91, 20.54], [6.06, 1.16, 20.61], [4.0, 7.4, 20.61], [1.71, 7.07, 21.09], [1.64, 0.82, 21.09], [3.38, 2.33, 21.2], [6.7, 8.59, 21.26], [2.44, 4.87, 21.57], [0.97, 11.13, 21.52], [4.36, 9.85, 22.13], [5.66, 3.63, 22.14], [3.3, 12.35, 22.37], [6.7, 6.12, 22.14], [5.05, 7.68, 22.58], [5.0, 1.44, 22.58], [0.6, 1.05, 23.0], [2.68, 7.14, 23.21], [3.9, 11.03, 23.12], [6.26, 4.84, 23.03], [2.82, 4.95, 23.75], [0.78, 11.38, 23.74], [5.18, 11.72, 23.91], [5.04, 5.58, 23.89], [0.73, 4.3, 24.02], [2.8, 10.45, 24.18], [3.11, 2.64, 24.01], [0.31, 9.24, 24.19], [4.69, 8.17, 24.88], [5.45, 2.0, 24.88], [1.03, 2.06, 24.84], [2.36, 8.35, 25.02], [6.06, 8.87, 25.47], [4.03, 2.63, 25.38], [3.03, 6.74, 26.45], [0.61, 0.07, 25.62], [5.25, 12.28, 26.13], [5.09, 6.08, 26.11], [0.18, 7.6, 26.1], [3.44, 1.46, 26.35], [5.74, 10.15, 26.38], [3.92, 4.16, 25.86], [2.81, 9.97, 49.15], [2.34, 11.77, 47.27], [4.22, 3.15, 46.98], [6.42, 10.68, 45.83], [2.96, 1.17, 45.45], [1.19, 9.16, 44.04], [4.79, 12.07, 44.01], [3.06, 10.51, 42.43], [6.41, 1.19, 42.43], [4.75, 2.73, 40.83], [1.39, 12.09, 40.84], [3.08, 1.17, 39.24], [6.4, 10.54, 39.23], [4.73, 12.1, 37.64], [1.39, 2.73, 37.63], [6.42, 1.14, 36.04], [3.06, 10.55, 36.04], [1.39, 12.09, 34.43], [4.74, 2.73, 34.44], [6.43, 10.53, 32.84], [3.05, 1.17, 32.84], [0.99, 2.4, 31.04], [4.46, 11.82, 31.28], [3.44, 9.63, 29.81], [6.05, 0.53, 29.36], [5.26, 3.19, 29.22], [2.62, 1.32, 28.51], [2.48, 10.77, 27.49], [2.81, 3.73, 49.15], [2.34, 5.53, 47.27], [4.22, 9.39, 46.98], [6.42, 4.44, 45.83], [2.96, 7.41, 45.45], [1.19, 2.91, 44.04], [4.79, 5.83, 44.01], [3.06, 4.26, 42.43], [6.41, 7.43, 42.43], [4.75, 8.97, 40.83], [1.39, 5.85, 40.84], [3.08, 7.41, 39.24], [6.4, 4.29, 39.23], [4.73, 5.86, 37.64], [1.39, 8.97, 37.63], [6.42, 7.38, 36.04], [3.06, 4.31, 36.04], [1.39, 5.85, 34.43], [4.74, 8.97, 34.44], [6.43, 4.29, 32.84], [3.05, 7.42, 32.84], [1.13, 8.91, 31.17], [4.97, 6.09, 31.28], [3.06, 4.5, 30.05], [6.42, 7.45, 29.24], [6.63, 10.25, 28.67], [1.86, 6.04, 27.99], [0.34, 3.86, 27.31]], "largest_force_eV_per_A": 0.063}, "notes_on_the_results": {"warnings": ["AgInTe₂'s bare levels, and so the dipole, are those of its partly filled plane, and may be far from a real surface's. So may the line-up, where the crystals hardly bond.", "The joined cell has rearranged, moving an atom of Te in AgInTe₂ by 3.0 Å, and another search could end elsewhere."]}, "run_times": ["structure search with the learned potential PET-MAD and D3 (184 atoms): 572 s on 16 vCPUs (Intel Xeon).", "r²SCAN+rVV10 potentials and edges of a bulk crystal in our DFT code, 2 runs (8 to 32 atoms): 6 to 22 s each on 16 vCPUs (AMD EPYC, Intel Xeon).", "HSE06 band edges of a bulk crystal in our DFT code (32 atoms): 7 s on 60 vCPUs (AMD EPYC).", "HSE06 band edges of a bulk crystal in our DFT code (8 atoms): 16 s on 16 vCPUs (AMD EPYC).", "r²SCAN+rVV10 relaxation of a slab in our DFT code, 5 runs (56 to 184 atoms): 107 to 707 s each on 16 vCPUs (Intel Xeon).", "r²SCAN+rVV10 single point of a slab in our DFT code, 5 runs (56 to 184 atoms): 54 to 486 s each on 16 vCPUs (Intel Xeon)."]}